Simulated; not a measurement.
{"formula": "Ba2Rh4Si5", "space_group": "Cmcm", "property": "orbital make-up of the electronic states", "method": {"name": "r²SCAN, with Löwdin's projections of the states", "program": "our DFT code", "known_error": "In our tests on 61 crystals, our DFT code and VASP agreed within 0.05 eV on a centre and 1 point on a share nine times in ten, but another choice of orbitals often changes a share by 10 to 60% of itself, and typically moves a centre by 0.1 eV, or by 0.3 for an early metal's d and 0.7 for a metal's p."}, "notes": ["Our DFT code projects the states on free atoms' orbitals, made orthogonal by Löwdin's method, and our own script averages over energy, so counts and shares are approximate.", "A shell's centre is the mean energy of the middle 80% of its filled states, over all its element's atoms, and its marks are the means around their 10% and 90% points. Its count includes its share of the bonds, so a formally empty shell has one too.", "Energies are from the Fermi level, and states are counted down to −12 eV, or −17 for Ba 5p and Si 3p. A shell may have gaps between its marks, so its centre is a mean and needn't be a level. Weight in a distant band can pull a mark far out, and the centre too.", "Densities of states are of both spins, and are converged to about 5%, except beside narrow peaks and in dips. Those at the Fermi level are averaged over about 0.1 eV, so beside a steep edge they take in its tail.", "The rest of the states lies in shells that aren't named, such as most elements' outer s, or in no orbital, as between the atoms. Most metals' empty p shells aren't projected on, so their neighbours' counts and shares take in part of that weight.", "The empty d shell of Ba is projected on for the shares, and not for the counts.", "The d shell of Ba is wide enough to take in part of the neighbours' states, so its weight at the Fermi level can be too high.", "These states are calculated without spin–orbit coupling, which would split Ba 5p."], "caution": "The crystal's structure or ground state is in some doubt; see the notes after the results.", "values": {"filled_shells": {"Ba 5p": {"electrons_per_atom": 5.9, "centre_eV": -13.34, "lower_mark_eV": -14.1, "upper_mark_eV": -11.7}, "Rh 4d": {"electrons_per_atom": 8.4, "centre_eV": -3.29, "lower_mark_eV": -5.7, "upper_mark_eV": -1.6}, "Si 3p": {"electrons_per_atom": 2.9, "centre_eV": -3.35, "lower_mark_eV": -7.1, "upper_mark_eV": -0.8}}, "states_at_the_fermi_level_per_eV_per_atom": 0.18, "mean_states_per_eV_per_atom_in_ranges_from_the_fermi_level": {"−1.5 to 0 eV": 0.44, "−0.3 to 0 eV": 0.2, "0 to 0.3 eV": 0.4, "0 to 1.5 eV": 0.39}, "shares_at_the_fermi_level_percent": {"Rh 4d": 46, "Si 3p": 37, "Ba 5d": 11, "the rest": 6}, "states_at_the_fermi_level_per_eV_per_atom_of_its_element": {"Ba 5d": 0.11, "Rh 4d": 0.23, "Si 3p": 0.15}}, "structure": {"cell": {"a": 11.097, "b": 6.622, "c": 11.332}, "sites": [["Ba", "8e", 0.2019, 0, 0], ["Rh", "8f", 0, 0.306, 0.1329], ["Rh", "8g", 0.1234, 0.6472, 0.25], ["Si", "4c", 0, 0.9707, 0.25], ["Si", "8f", 0, 0.3461, 0.5742], ["Si", "8g", 0.1864, 0.2957, 0.25]], "relaxed_in": "r²SCAN", "starting_structure": "a guess, made by putting other elements into a known structure and scaling its cell"}, "ground_state": {"method": "r²SCAN", "program": "our DFT code", "energy_above_hull_meV_per_atom": 65, "magnetic_order": "none"}, "notes_on_the_results": {"notes": ["Within 1.5 eV of the Fermi level the density of states, per eV and atom and averaged over about 0.1 eV, is highest (0.72) at −0.80 eV. It stays above half of that from −1.63 to −0.63 eV, which reaches beyond those 1.5 eV. Within 1.5 eV of the Fermi level it is lowest (0.14) at −0.05 eV.", "The remaining notes are on the crystal's structure and ground state.", "The ground state's bands, in r²SCAN, touch or overlap only slightly, and that functional can close a real gap."]}, "run_times": {"this_property": ["Our DFT code, r²SCAN single point with density of states, 2 runs (22 atoms, 144 k-points, 864-point k-mesh for the density of states): 50 to 97 s each on 16 vCPUs.", "Of these, the runs added for the analysis of the shells (methods run: r²SCAN) used 13 vCPU-minutes.", "Of these, the runs added for the analysis of the Fermi level (methods run: r²SCAN) used 26 vCPU-minutes.", "A calculation may also rest on runs that weren't added for it."]}}